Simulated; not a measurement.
{"material": "Cmcm BaPd(010) on I4₁/a NbO₂(101)", "family": "metals on semiconductors and insulators", "design": {"substrate": "NbO2", "film": "BaPd", "fit": 1}, "method": "One abrupt interface between two stoichiometric slabs in vacuum, at 0 K, with the film strained to the substrate. Indices are on the axes of each space group's standard setting. Each crystal was relaxed beforehand in r²SCAN+rVV10 in VASP. The learned potential PET-MAD ranked its faces and endings, and with D3 chose the arrangement, and but for magnetic metals and some other magnets set the film's thinning and inner displacements and each slab's far face, which DFT holds as they are. r²SCAN+rVV10 in our DFT code (PAW, 480 eV, dipole correction) relaxed up to 6 Å on each side of the interface, and the same atoms of each slab alone, for up to three pairs of endings. The values are those of the pair with the highest work of separation less the cost of its two cuts, which is the potential's less what the bare slabs gain in DFT. Band edges are those of the unstrained bulk crystals in HSE06, plus any spin–orbit shift from r²SCAN in VASP, lined up by the atoms' potentials in each slab's middle, and followed to the interface along any field there.", "check_against_measurements": {"summary": "The barriers were compared with published measurements on 249 pairs, whatever face was measured and with a pair's two barriers related by its measured gap, and were 0.45 eV off for electrons and 0.53 for holes (root mean square), with the largest misses on wide gaps. Their differences between two substrates under one metal beat predicting none, though for electrons only narrowly without the gaps of over 5 eV, but those between two metals on one substrate didn't: they were 0.44 eV off against 0.38, though 70% of those measured at 0.2 eV or more had the right sign. The works were compared with those of 62 pairs, mostly from liquid drops on ceramics or glass and then raised by 28% (the median by which the solid metals' calculated surface energies exceed their liquids' measured surface tensions), and were 0.76 J/m² too high on average, most of all on nitrides, SiC and diamond, and their differences were worse than predicting none (1.04 against 0.54 J/m²). The dipole is unchecked. Where two metals' barriers were calculated to differ by 0.65 eV or more, the measured difference was typically a third of that, so a ranking of metals is the calculation's, and may not hold in real contacts. The 25 electron barriers that were calculated at 0.6 eV or less, with 1.5 eV or more for holes, were 0.5 eV too low on average. About a fifth of the library was added after this comparison: most of its magnets, ordered alloys and semimetals, every crystal of over 24 atoms, and those with Pr, Nd or a noble gas. Eleven electron barriers with those metals, seven of them Cr's, were then 0.77 eV off, or 0.43 without Cr on BN, which was 2.2 eV too low. Three more were stopped unfinished.", "properties": {"electron barrier": {"bar": "missed, with an error in a change of substrate of 0.63 eV, against a bar of 0.40 and 1.31 for predicting no change", "least_change_taken_as_resolved": "0.65 eV"}, "hole barrier": {"bar": "missed, with an error in a change of substrate of 0.80 eV, against a bar of 0.40 and 1.71 for predicting no change", "least_change_taken_as_resolved": "0.8 eV"}}, "failed": {"a barrier's change between two metals on one substrate": "an error of 0.44 eV, against a bar of 0.40 and 0.38 for predicting no change", "work of separation": "an error in a change of 1.04 J/m², against a bar of 0.45 and 0.54 for predicting no change"}}, "known_limit": "Against measurements of liquid metals on crystals with a gap, this method's works of separation did worse than predicting no change. They are those of ideal, clean faces, and can be many times the measured ones, above all on diamond, SiC and nitrides. Our DFT code often warns that a k-mesh, which is shifted off Γ, lacks the crystal's symmetry. For 107 bulk crystals with that warning, the HSE06 gaps were within 0.1 eV of VASP's. Its effect on the slabs is untested.", "warnings": ["Only those faces of NbO₂ that have small cells were tried, so it may have one of lower energy.", "Nothing tests how far the two crystals would react in time, or whether this interface could be grown. Other faces, endings or oxygen contents can give very different values."], "caution": "Some of these results are doubtful; see the notes after them.", "substrate": {"formula": "NbO2", "space_group": "I4_1/a", "lattice_lengths_A": [13.685, 13.685, 5.986], "face": "(101)", "cells_in_the_ending": 1, "outer_planes_before_relaxing": "O₂, Nb₂O₄ at 0.8 Å, Nb₂ at 1.0 Å, O₄ at 1.5 Å (the cut goes through a plane of O₃, and leaves it partly filled, with O₂)", "on_the_relaxed_bare_face": "each element's outermost atom lies at a depth of 0.0 Å for O and 1.0 Å for Nb", "hse06_gap_eV": 1.52, "r2scan_rvv10_gap_without_spin_orbit_coupling_eV": 0.72, "spin_orbit_coupling_included": true, "bare_ionisation_energy_eV": 4.64, "bare_electron_affinity_eV": 3.12}, "film": {"formula": "BaPd", "space_group": "Cmcm", "lattice_lengths_A": [4.395, 11.812, 4.611], "face": "(010)", "cells_in_the_ending": 1, "outer_planes_before_relaxing": "Ba, Pd at 0.8 Å, Pd at 2.5 Å", "on_the_relaxed_bare_face": "each element's outermost atom lies at a depth of 0.0 Å for Ba and 1.0 Å for Pd", "note": "The lattice lengths are the unstrained crystal's, and the bare levels the strained film's.", "bare_work_function_eV": 2.15}, "fit": "5 cells of BaPd(010) on 1 of NbO₂(101), with [201] along [1-1-1], in 102.2 Å² and 280 atoms; the film is strained by +3.3% and −2.4% in the plane and −0.6% along its normal", "values": {"electron_barrier_eV": 0.39, "hole_barrier_eV": 1.13, "work_of_separation_J_per_m2": 1.12, "shortest_distance_across_A": 2.58, "interface_dipole_eV": -1.37}, "standard_errors": {"electron_barrier_eV": 0.2, "hole_barrier_eV": 0.2, "interface_dipole_eV": 0.2}, "definitions": {"electron_barrier_eV": "The substrate's conduction edge less the Fermi level.", "hole_barrier_eV": "The Fermi level less the substrate's valence edge.", "work_of_separation_J_per_m2": "The energy to part the interface into two relaxed slabs, with the film still strained.", "shortest_distance_across_A": "The shortest distance between an atom of the substrate and one of the film.", "interface_dipole_eV": "How far joining raises the film's levels against the substrate's, from where a common vacuum level puts them.", "standard_errors": "Rough allowances for tied endings, a field in a slab, charge in r²SCAN's bands or a semimetal's gap on the k-mesh. They aren't statistical, and leave out the method's own error."}, "search": ["the learned potential PET-MAD, with D3's dispersion, relaxed 32 placings, and has a work of separation of 1.04 J/m² for this one", "NbO₂ ends, before relaxing and in one cell of its face, in O₂, Nb₂O₄ at 0.8 Å, Nb₂ at 1.0 Å, O₄ at 1.5 Å (the cut goes through a plane of O₃, and leaves it partly filled, with O₂)", "BaPd ends, before relaxing and in one cell of its face, in Ba, Pd at 0.8 Å, Pd at 2.5 Å"], "other_endings": [], "bonding": "shortest distance across 2.58 Å (Pd–Nb, the film's atom first); contacts within 1.17 times their covalent radii and 0.7 Å of both atoms' shortest: Pd–Nb 2.9 per nm² at 2.58–2.88 Å, Ba–O 12.7 per nm² at 2.59–3.19 Å, Ba–Nb 1.0 per nm² at 3.10 Å", "structure": {"cell_A": [[10.129, 0.0, 0.0], [0.884, 10.091, 0.0], [0.0, 0.0, 51.2]], "symbols": "O O Nb O O O O Nb Nb Nb O O O O Nb O O O O Nb Nb Nb O O O O Nb Nb Nb O O O O Nb O O O O Nb Nb Nb O O O O Nb O O O O Nb O O O O Nb Nb Nb O O O O Nb O O O O Nb Nb Nb O O O O Nb Nb Nb O O O O Nb O O O O Nb Nb Nb O O O O Nb O O O O Nb O O O O Nb Nb Nb O O O O Nb O O O O Nb Nb Nb O O O O Nb Nb Nb O O O O Nb O O O O Nb Nb Nb O O O O Nb O O O O Nb O O O O Nb Nb Nb O O O O Nb O O O O Nb Nb Nb O O O O Nb Nb Nb O O O O Nb O O O O Nb Nb Nb O O O O Nb O O O O Nb O O O O Nb Nb Nb O O O O Nb O O O O Nb Nb Nb O O O O Nb Nb Nb O O O O Nb O O O O Nb Nb Nb O O O O Nb O O Ba Pd Pd Ba Ba Pd Pd Ba Ba Pd Pd Ba Ba Pd Pd Ba Ba Pd Pd Ba Ba Pd Pd Ba Ba Pd Pd Ba Ba Pd Pd Ba Ba Pd Pd Ba Ba Pd Pd Ba", "substrate_atoms": 240, "positions_from_the_learned_potential_A": [[6.45, 8.14, 6.59], [0.94, 3.19, 6.6], [2.05, 4.2, 7.68], [6.2, 5.37, 7.3], [8.22, 3.2, 7.3], [0.71, 0.34, 7.29], [3.57, 8.2, 7.3], [7.59, 9.23, 7.58], [9.63, 1.87, 7.55], [5.02, 6.9, 7.56], [0.81, 7.72, 8.1], [5.43, 2.7, 8.09], [8.15, 0.49, 7.77], [3.5, 5.51, 7.83], [6.8, 3.91, 8.37], [8.26, 7.81, 8.68], [5.3, 0.01, 8.53], [2.73, 2.77, 8.73], [0.69, 5.03, 8.72], [2.17, 8.96, 8.34], [4.08, 1.42, 9.02], [9.59, 6.47, 9.07], [10.16, 2.32, 9.37], [5.5, 7.43, 9.39], [2.61, 0.04, 9.47], [8.08, 5.12, 9.51], [8.61, 1.06, 9.89], [4.17, 5.98, 9.93], [6.91, 8.74, 10.06], [7.34, 2.48, 10.04], [5.44, 4.58, 10.06], [2.69, 7.57, 10.1], [0.85, 9.59, 10.09], [1.38, 3.6, 10.27], [4.71, 1.99, 10.76], [10.17, 7.03, 10.86], [2.69, 4.85, 10.93], [8.25, 9.83, 10.96], [3.31, 0.56, 11.32], [8.63, 5.79, 11.36], [1.5, 8.33, 11.38], [5.5, 9.2, 11.51], [7.3, 7.23, 11.44], [9.99, 4.25, 11.53], [1.92, 2.04, 11.52], [6.03, 3.2, 11.68], [4.57, 6.53, 11.93], [9.2, 1.44, 11.93], [7.37, 4.43, 12.29], [2.74, 9.46, 12.32], [0.4, 2.7, 12.65], [4.51, 3.9, 12.79], [6.58, 1.63, 12.8], [10.12, 8.79, 12.83], [1.84, 6.77, 12.84], [5.82, 7.66, 12.93], [7.89, 0.07, 12.98], [3.07, 5.31, 13.01], [9.22, 6.12, 13.39], [3.71, 1.07, 13.41], [7.26, 8.97, 13.56], [1.72, 3.9, 13.65], [5.05, 2.31, 14.0], [6.58, 6.26, 14.16], [4.5, 8.53, 14.17], [0.94, 1.35, 14.21], [9.22, 3.36, 14.21], [10.45, 7.25, 14.33], [3.07, 9.98, 14.36], [7.87, 4.72, 14.38], [8.46, 0.78, 14.78], [3.8, 5.79, 14.9], [1.75, 8.57, 14.91], [6.33, 3.49, 15.03], [7.8, 9.65, 15.42], [2.47, 4.38, 15.45], [5.23, 7.11, 15.48], [5.57, 0.91, 15.59], [3.72, 2.92, 15.6], [1.04, 5.83, 15.64], [9.09, 8.1, 15.65], [9.74, 1.97, 15.8], [2.94, 0.38, 16.16], [8.42, 5.39, 16.25], [0.96, 3.2, 16.4], [6.46, 8.24, 16.41], [2.47, 9.05, 16.8], [6.9, 4.21, 16.82], [9.86, 6.7, 16.88], [3.71, 7.59, 16.97], [5.56, 5.58, 16.98], [8.21, 2.65, 17.01], [0.15, 0.37, 17.02], [4.26, 1.57, 17.16], [2.8, 4.9, 17.49], [8.3, 9.93, 17.52], [5.61, 2.81, 17.77], [0.97, 7.84, 17.8], [8.76, 1.08, 18.13], [2.74, 2.28, 18.27], [4.81, 0.01, 18.28], [8.35, 7.17, 18.31], [10.2, 5.15, 18.32], [4.05, 6.04, 18.41], [7.0, 8.54, 18.47], [1.3, 3.69, 18.49], [7.45, 4.5, 18.88], [2.82, 9.54, 18.89], [5.49, 7.35, 19.04], [10.08, 2.28, 19.13], [3.28, 0.68, 19.48], [4.82, 4.64, 19.64], [2.74, 6.91, 19.65], [10.19, 9.82, 19.69], [7.45, 1.74, 19.7], [8.68, 5.63, 19.81], [1.31, 8.36, 19.84], [6.11, 3.1, 19.87], [7.58, 9.25, 20.26], [2.03, 4.17, 20.38], [10.11, 6.95, 20.39], [4.56, 1.87, 20.51], [6.03, 8.03, 20.91], [0.7, 2.76, 20.93], [3.46, 5.49, 20.96], [4.69, 9.38, 21.08], [1.95, 1.3, 21.08], [9.4, 4.21, 21.12], [7.32, 6.48, 21.13], [7.97, 0.35, 21.29], [2.06, 8.85, 21.64], [6.65, 3.77, 21.73], [9.32, 1.58, 21.88], [4.69, 6.62, 21.9], [0.7, 7.43, 22.28], [5.13, 2.59, 22.31], [8.09, 5.08, 22.36], [1.94, 5.97, 22.45], [3.79, 3.95, 22.46], [6.44, 1.03, 22.49], [9.4, 8.84, 22.5], [3.37, 10.04, 22.64], [1.04, 3.28, 22.97], [6.53, 8.31, 23.0], [3.84, 1.19, 23.26], [9.34, 6.22, 23.29], [7.88, 9.55, 23.61], [0.97, 0.66, 23.76], [3.93, 8.48, 23.77], [6.58, 5.55, 23.8], [8.43, 3.53, 23.81], [2.28, 4.42, 23.9], [5.24, 6.92, 23.95], [9.67, 2.07, 23.98], [5.68, 2.88, 24.36], [1.05, 7.92, 24.37], [3.72, 5.73, 24.52], [8.31, 0.66, 24.62], [2.4, 9.15, 24.97], [3.05, 3.02, 25.12], [0.97, 5.29, 25.14], [8.42, 8.2, 25.17], [5.69, 0.12, 25.18], [6.91, 4.01, 25.3], [9.67, 6.74, 25.33], [4.34, 1.48, 25.35], [5.81, 7.63, 25.74], [0.26, 2.55, 25.86], [8.34, 5.33, 25.88], [2.79, 0.25, 26.0], [4.26, 6.41, 26.39], [9.07, 1.14, 26.41], [1.69, 3.87, 26.45], [2.92, 7.76, 26.56], [1.07, 9.77, 26.57], [7.64, 2.59, 26.6], [5.56, 4.86, 26.62], [7.09, 8.82, 26.77], [10.42, 7.23, 27.13], [4.88, 2.15, 27.22], [8.43, 10.05, 27.37], [2.92, 5.0, 27.38], [9.07, 5.81, 27.76], [3.37, 0.96, 27.79], [6.32, 3.46, 27.85], [10.3, 4.35, 27.94], [2.02, 2.33, 27.94], [5.56, 9.5, 27.97], [7.63, 7.22, 27.99], [1.61, 8.42, 28.13], [9.36, 1.62, 28.44], [4.77, 6.67, 28.49], [2.98, 9.63, 28.8], [7.57, 4.64, 28.73], [6.08, 7.92, 29.08], [10.25, 9.14, 29.3], [2.16, 6.85, 29.27], [4.83, 3.86, 29.34], [6.7, 1.94, 29.24], [0.47, 2.75, 29.34], [3.52, 5.27, 29.42], [7.89, 0.43, 29.5], [3.96, 1.22, 29.88], [9.43, 6.4, 29.89], [1.93, 4.08, 29.9], [7.45, 9.04, 30.12], [0.74, 7.57, 30.46], [1.28, 1.36, 30.57], [9.33, 3.67, 30.61], [6.54, 6.57, 30.7], [4.79, 8.56, 30.73], [5.3, 2.3, 30.77], [7.92, 5.19, 30.68], [3.53, 10.01, 30.93], [3.98, 5.98, 31.31], [8.55, 0.9, 31.44], [6.63, 3.71, 31.32], [1.95, 8.75, 31.55], [2.44, 4.67, 31.7], [7.94, 9.68, 31.88], [10.03, 2.21, 31.87], [1.23, 6.1, 32.18], [9.26, 8.45, 32.67], [5.83, 0.98, 32.41], [3.89, 3.33, 31.93], [5.33, 7.15, 32.37], [8.68, 5.81, 32.4], [3.2, 0.61, 32.91], [6.61, 8.45, 32.86], [1.27, 3.28, 32.68], [7.43, 4.29, 33.05], [2.46, 9.49, 33.34], [4.49, 2.22, 33.37], [8.76, 3.04, 33.38], [0.3, 0.75, 33.49], [4.01, 7.9, 33.52], [6.0, 5.74, 33.47], [10.01, 6.8, 33.42], [1.3, 7.98, 34.06], [6.04, 3.02, 34.01], [6.03, 7.64, 44.61], [2.9, 6.63, 43.62], [4.09, 8.65, 42.16], [4.83, 5.62, 41.31], [3.88, 8.69, 38.9], [4.39, 5.28, 38.11], [5.85, 7.4, 37.35], [6.44, 4.6, 36.01], [3.65, 3.6, 44.61], [0.52, 2.6, 43.62], [1.71, 4.61, 42.16], [2.45, 1.58, 41.31], [1.63, 4.57, 38.71], [2.48, 1.58, 37.89], [3.58, 3.07, 35.87], [5.55, 9.58, 35.18], [2.15, 9.66, 44.61], [9.16, 8.65, 43.62], [9.46, 0.57, 42.16], [0.96, 7.64, 41.31], [9.69, 0.58, 38.86], [0.97, 7.64, 37.78], [2.5, 9.66, 36.34], [2.94, 6.48, 35.46], [9.9, 5.62, 44.61], [6.78, 4.61, 43.62], [7.97, 6.63, 42.16], [8.71, 3.6, 41.31], [8.28, 6.74, 38.79], [9.01, 3.99, 37.79], [9.65, 5.94, 35.8], [0.59, 2.8, 35.19], [7.52, 1.59, 44.61], [4.4, 0.58, 43.62], [5.59, 2.59, 42.16], [7.21, 9.65, 41.31], [5.31, 2.38, 38.78], [7.31, 9.61, 37.91], [7.7, 1.77, 37.19], [9.63, 9.45, 35.38]], "relaxed_positions_A": [[6.45, 8.14, 6.59], [0.94, 3.19, 6.6], [2.05, 4.2, 7.68], [6.2, 5.37, 7.3], [8.22, 3.2, 7.3], [0.71, 0.34, 7.29], [3.57, 8.2, 7.3], [7.59, 9.23, 7.58], [9.63, 1.87, 7.55], [5.02, 6.9, 7.56], [0.81, 7.72, 8.1], [5.43, 2.7, 8.09], [8.15, 0.49, 7.77], [3.5, 5.51, 7.83], [6.8, 3.91, 8.37], [8.26, 7.81, 8.68], [5.3, 0.01, 8.53], [2.73, 2.77, 8.73], [0.69, 5.03, 8.72], [2.17, 8.96, 8.34], [4.08, 1.42, 9.02], [9.59, 6.47, 9.07], [10.16, 2.32, 9.37], [5.5, 7.43, 9.39], [2.61, 0.04, 9.47], [8.08, 5.12, 9.51], [8.61, 1.06, 9.89], [4.17, 5.98, 9.93], [6.91, 8.74, 10.06], [7.34, 2.48, 10.04], [5.44, 4.58, 10.06], [2.69, 7.57, 10.1], [0.85, 9.59, 10.09], [1.38, 3.6, 10.27], [4.71, 1.99, 10.76], [10.17, 7.03, 10.86], [2.69, 4.85, 10.93], [8.25, 9.83, 10.96], [3.31, 0.56, 11.32], [8.63, 5.79, 11.36], [1.5, 8.33, 11.38], [5.5, 9.2, 11.51], [7.3, 7.23, 11.44], [9.99, 4.25, 11.53], [1.92, 2.04, 11.52], [6.03, 3.2, 11.68], [4.57, 6.53, 11.93], [9.2, 1.44, 11.93], [7.37, 4.43, 12.29], [2.74, 9.46, 12.32], [0.4, 2.7, 12.65], [4.51, 3.9, 12.79], [6.58, 1.63, 12.8], [10.12, 8.79, 12.83], [1.84, 6.77, 12.84], [5.82, 7.66, 12.93], [7.89, 0.07, 12.98], [3.07, 5.31, 13.01], [9.22, 6.12, 13.39], [3.71, 1.07, 13.41], [7.26, 8.97, 13.56], [1.72, 3.9, 13.65], [5.05, 2.31, 14.0], [6.58, 6.26, 14.16], [4.5, 8.53, 14.17], [0.94, 1.35, 14.21], [9.22, 3.36, 14.21], [10.45, 7.25, 14.33], [3.07, 9.98, 14.36], [7.87, 4.72, 14.38], [8.46, 0.78, 14.78], [3.8, 5.79, 14.9], [1.75, 8.57, 14.91], [6.33, 3.49, 15.03], [7.8, 9.65, 15.42], [2.47, 4.38, 15.45], [5.23, 7.11, 15.48], [5.57, 0.91, 15.59], [3.72, 2.92, 15.6], [1.04, 5.83, 15.64], [9.09, 8.1, 15.65], [9.74, 1.97, 15.8], [2.94, 0.38, 16.16], [8.42, 5.39, 16.25], [0.96, 3.2, 16.4], [6.46, 8.24, 16.41], [2.47, 9.05, 16.8], [6.9, 4.21, 16.82], [9.86, 6.7, 16.88], [3.71, 7.59, 16.97], [5.56, 5.58, 16.98], [8.21, 2.65, 17.01], [0.15, 0.37, 17.02], [4.26, 1.57, 17.16], [2.8, 4.9, 17.49], [8.3, 9.93, 17.52], [5.61, 2.81, 17.77], [0.97, 7.84, 17.8], [8.76, 1.08, 18.13], [2.74, 2.28, 18.27], [4.81, 0.01, 18.28], [8.35, 7.17, 18.31], [10.2, 5.15, 18.32], [4.05, 6.04, 18.41], [7.0, 8.54, 18.47], [1.3, 3.69, 18.49], [7.45, 4.5, 18.88], [2.82, 9.54, 18.89], [5.49, 7.35, 19.04], [10.08, 2.28, 19.13], [3.28, 0.68, 19.48], [4.82, 4.64, 19.64], [2.74, 6.91, 19.65], [10.19, 9.82, 19.69], [7.45, 1.74, 19.7], [8.68, 5.63, 19.81], [1.31, 8.36, 19.84], [6.11, 3.1, 19.87], [7.58, 9.25, 20.26], [2.03, 4.17, 20.38], [10.11, 6.95, 20.39], [4.56, 1.87, 20.51], [6.03, 8.03, 20.91], [0.7, 2.76, 20.93], [3.46, 5.49, 20.96], [4.69, 9.38, 21.08], [1.95, 1.3, 21.08], [9.4, 4.21, 21.12], [7.32, 6.48, 21.13], [7.97, 0.35, 21.29], [2.06, 8.85, 21.64], [6.65, 3.77, 21.73], [9.32, 1.58, 21.88], [4.69, 6.62, 21.9], [0.7, 7.43, 22.28], [5.13, 2.59, 22.31], [8.09, 5.08, 22.36], [1.94, 5.97, 22.45], [3.79, 3.95, 22.46], [6.44, 1.03, 22.49], [9.4, 8.84, 22.5], [3.37, 10.04, 22.64], [1.04, 3.28, 22.97], [6.53, 8.31, 23.0], [3.84, 1.19, 23.26], [9.34, 6.22, 23.29], [7.88, 9.55, 23.61], [0.97, 0.66, 23.76], [3.93, 8.48, 23.77], [6.58, 5.55, 23.8], [8.43, 3.53, 23.81], [2.28, 4.42, 23.9], [5.24, 6.92, 23.95], [9.67, 2.07, 23.98], [5.68, 2.88, 24.36], [1.05, 7.92, 24.37], [3.72, 5.73, 24.52], [8.31, 0.66, 24.62], [2.4, 9.15, 24.97], [3.05, 3.02, 25.12], [0.97, 5.29, 25.14], [8.42, 8.2, 25.17], [5.69, 0.12, 25.18], [6.91, 4.01, 25.3], [9.67, 6.74, 25.33], [4.34, 1.48, 25.35], [5.81, 7.63, 25.74], [0.26, 2.55, 25.86], [8.34, 5.33, 25.88], [2.79, 0.25, 26.0], [4.26, 6.41, 26.39], [9.07, 1.14, 26.41], [1.69, 3.87, 26.45], [2.92, 7.76, 26.56], [1.07, 9.77, 26.57], [7.64, 2.59, 26.6], [5.56, 4.86, 26.62], [7.09, 8.82, 26.77], [10.42, 7.23, 27.13], [4.88, 2.15, 27.22], [8.43, 10.05, 27.37], [2.92, 5.0, 27.38], [9.07, 5.81, 27.76], [3.37, 0.96, 27.79], [6.32, 3.46, 27.85], [10.3, 4.35, 27.94], [2.02, 2.33, 27.94], [5.56, 9.5, 27.97], [7.63, 7.22, 27.99], [1.61, 8.42, 28.13], [9.43, 1.66, 28.52], [4.7, 6.7, 28.49], [2.94, 9.64, 28.76], [7.57, 4.62, 28.74], [6.11, 7.95, 29.12], [10.27, 9.05, 29.22], [2.03, 6.98, 29.33], [4.79, 3.93, 29.28], [6.65, 1.87, 29.28], [0.6, 2.88, 29.45], [3.53, 5.36, 29.45], [8.0, 0.43, 29.39], [3.98, 1.18, 29.79], [9.41, 6.42, 29.81], [2.01, 4.25, 29.88], [7.45, 9.1, 30.04], [0.51, 7.59, 30.8], [1.35, 1.4, 30.58], [9.33, 3.73, 30.72], [6.53, 6.57, 30.7], [4.79, 8.59, 30.69], [5.25, 2.26, 30.72], [7.95, 5.18, 30.67], [3.49, 10.04, 30.95], [3.88, 5.9, 31.29], [8.7, 0.94, 31.27], [6.55, 3.75, 31.17], [1.96, 8.79, 31.43], [2.33, 4.44, 31.98], [8.16, 9.67, 31.77], [10.08, 2.24, 31.94], [1.1, 5.99, 31.92], [9.37, 8.27, 32.42], [5.98, 1.05, 32.02], [3.78, 3.11, 31.65], [5.36, 7.22, 32.32], [8.53, 5.7, 32.59], [3.08, 0.8, 32.88], [6.67, 8.49, 32.76], [1.41, 3.03, 33.09], [7.18, 4.19, 32.98], [2.38, 9.51, 33.36], [3.64, 2.72, 33.69], [8.6, 3.01, 33.31], [0.12, 0.68, 33.54], [4.02, 8.05, 33.4], [5.94, 5.81, 33.46], [10.06, 6.57, 33.46], [1.26, 7.9, 33.95], [5.46, 3.15, 33.81], [5.98, 7.67, 44.71], [2.85, 6.66, 43.72], [4.04, 8.68, 42.26], [4.79, 5.65, 41.41], [3.94, 8.71, 38.86], [4.49, 5.38, 38.13], [5.87, 7.48, 37.1], [6.41, 4.62, 35.95], [3.6, 3.64, 44.71], [0.47, 2.63, 43.72], [1.66, 4.64, 42.26], [2.41, 1.61, 41.41], [1.6, 4.66, 38.72], [2.34, 1.56, 38.06], [3.35, 3.21, 36.21], [5.62, 9.88, 34.86], [2.1, 9.69, 44.71], [9.11, 8.68, 43.72], [9.41, 0.6, 42.26], [0.91, 7.67, 41.41], [9.58, 0.61, 38.95], [1.02, 7.76, 37.79], [2.57, 9.77, 36.22], [3.05, 6.51, 35.33], [9.85, 5.65, 44.71], [6.73, 4.64, 43.72], [7.92, 6.66, 42.26], [8.66, 3.63, 41.41], [8.15, 6.8, 38.83], [8.85, 3.95, 37.98], [9.76, 5.91, 35.99], [0.25, 2.73, 35.39], [7.47, 1.62, 44.71], [4.35, 0.61, 43.72], [5.54, 2.62, 42.26], [7.17, 9.68, 41.41], [5.3, 2.43, 38.88], [7.22, 9.65, 37.9], [7.6, 1.76, 37.09], [9.62, 9.26, 35.44]], "largest_force_eV_per_A": 0.251}, "notes_on_the_results": {"warnings": ["Alone, the slab of NbO₂ has states deep in its gap, as a face that isn't fully reconstructed does. Its bare levels, the dipole and the work may therefore be far from a real surface's, and so may the line-up where the crystals hardly bond.", "The Fermi level has reached r²SCAN's own conduction band, whose carriers hold it back, so the barriers are less sure. The edges are read just behind the relaxed atoms.", "The joined cell has rearranged, moving an atom of Nb in NbO₂ by 1.3 Å, and another search could end elsewhere.", "Relaxation hadn't settled in the joined cell (0.25 eV/Å)."]}, "run_times": ["structure search with the learned potential PET-MAD and D3 (280 atoms): 692 s on 16 vCPUs (Intel Xeon).", "r²SCAN+rVV10 potentials and edges of a bulk crystal in our DFT code (48 atoms): 22 s on 16 vCPUs (AMD EPYC).", "HSE06 band edges of a bulk crystal in our DFT code (48 atoms): 22 s on 60 vCPUs (AMD EPYC).", "r²SCAN+rVV10 relaxation of a slab in our DFT code, 4 runs (40 to 280 atoms): 70 to 6,645 s each on 16 vCPUs (AMD EPYC).", "r²SCAN+rVV10 single point of a slab in our DFT code (280 atoms): 4,475 s on 60 vCPUs (Intel Xeon).", "r²SCAN+rVV10 relaxation of a slab in our DFT code (240 atoms): 2,474 s on 16 vCPUs (Intel Xeon).", "r²SCAN+rVV10 single point of a slab in our DFT code (240 atoms): 560 s on 60 vCPUs (Intel Xeon).", "r²SCAN+rVV10 single point of a slab in our DFT code (40 atoms): 346 s on 16 vCPUs (Intel Xeon)."]}